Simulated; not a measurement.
{"property": "energy of slip along a plane", "host": "Cu", "host_structure": "fcc", "slip": "slip by 1/6[1 1 -2] on (1 1 1)", "condition": "−2% of biaxial strain", "series": ["The slip by 1/6[1 1 -2] on (1 1 1) in fcc Cu, by biaxial strain"], "definition": "It's the generalised stacking-fault energy: the excess over the perfect crystal, for each unit of area, as the crystal above a plane slips on that below. Its highest value is the unstable fault energy, and isn't a dislocation's Peierls barrier. On the straight path the atoms and the cell relax only along the normal. No atom relaxes along the vector, and the plane keeps its smallest cell, so a lower route may exist. The strain lies in the fault's plane, and the crystal is free along the normal.", "method": "r²SCAN, with plane waves and PAW, in a leaning periodic cell of 11 atoms with no vacuum, and one slip plane in its 23 Å. The learned potential PET-MAD mapped 77 shifts, up to 0.5 Å to either side of the straight path, in the unstrained neutral crystal. It found no route over 4% lower, and r²SCAN's top fell by under 2% when it was shaken and freed sideways. The plane waves faded out smoothly about a cutoff of 450 eV, with Gaussian smearing of 0.2 eV, and energies are taken to zero width. It was relaxed on 19×19×2 k-points, and its energy is on 35×35×4. The DFT code's search for lower electronic states ran on each final structure, and included magnetic ones. PBEsol, RPBE and LDA repeated the highest points and the end as single points on r²SCAN's structures, at 360, 360 and 360 eV. The structures were scaled by 0.997 for PBEsol, 1.027 for RPBE and 0.984 for LDA, which brings the pure host to that functional's own volume. There is no spin–orbit coupling, and no vibration or temperature. Neighbours are listed out to 3.08 Å, or to 1.22 times the nearest one's distance if that is more.", "known_errors": "The energy of slip hasn't been checked against measurements. Cells half as long again moved six curves' tops by 0.3% on average. A search on a wider grid, with about four times the points, found no lower unbroken path for any of 20 curves drawn at random. The effect of strain or of carriers hasn't been checked against measurements.", "geometry_r2SCAN": {"vector_in_the_printed_cells_ang": [1.239, 0.715, 0.0], "its_length_ang": 1.431, "gap_between_the_atomic_planes_ang": 2.094}, "straight_path": {"highest_energy_mJ_per_m2": {"r2SCAN": 171, "PBEsol": 173, "RPBE": 141, "LDA": 181}, "agreement": "The methods agree on the sign. They span 40, or 24% of their mean size.", "its_share_of_the_vector": 0.53, "steepest_slope_r2SCAN_GPa": 3.54, "curve_r2SCAN": {"share_of_the_vector": [0.1, 0.2, 0.3, 0.4, 0.5, 0.53, 0.6, 0.7, 0.8, 0.9, 1.0], "energy_mJ_per_m2": [20.5, 65.7, 115, 153, 170, 171, 165, 139, 100, 62.3, 45.2], "restoring_stress_GPa": [2.54, 3.51, 3.17, 1.99, 0.42, -0.07, -1.17, -2.42, -2.91, -2.18, 0.0], "expansion_along_the_normal_ang": [0.01, 0.02, 0.04, 0.05, 0.06, 0.06, 0.05, 0.04, 0.03, 0.02, 0.01], "shortest_distance_across_the_plane_ang": ["Cu–Cu 2.50", "Cu–Cu 2.49", "Cu–Cu 2.48", "Cu–Cu 2.48", "Cu–Cu 2.48", "Cu–Cu 2.48", "Cu–Cu 2.48", "Cu–Cu 2.48", "Cu–Cu 2.49", "Cu–Cu 2.51", "Cu–Cu 2.54"]}, "at_the_highest_point_r2SCAN": {"on_the_coarser_mesh_mJ_per_m2": 175, "nearest_inequivalent_atoms": [{"element": "Cu", "height_ang": -5.26, "neighbours_ang": "6 Cu at 2.478, 6 Cu at 2.536", "bader_charge_e": 0.0}, {"element": "Cu", "height_ang": -3.17, "neighbours_ang": "6 Cu at 2.478, 6 Cu at 2.537", "bader_charge_e": 0.0}, {"element": "Cu", "height_ang": -1.07, "neighbours_ang": "8 Cu at 2.478, 3 Cu at 2.538, 1 Cu at 3.005, 1 Cu at 3.066", "bader_charge_e": 0.0}], "cell_ang": [[2.478, 0.0, 0.0], [1.239, 2.146, 0.0], [-0.582, -0.336, 23.09]], "atoms_ang": ["Cu 1.239 0.715 1.016", "Cu 2.478 1.431 3.110", "Cu 0.000 0.000 5.204", "Cu 1.239 0.715 7.297", "Cu 2.478 1.431 9.394", "Cu 0.657 0.379 11.540", "Cu 1.896 1.094 13.637", "Cu 3.134 1.810 15.730", "Cu 0.657 0.379 17.824", "Cu 1.896 1.094 19.918", "Cu 3.134 1.810 22.012"]}}, "energy_at_the_straight_path's_end_mJ_per_m2": {"r2SCAN": 45.2, "PBEsol": 40.4, "RPBE": 35.9, "LDA": 42.3}, "perfect_crystal_r2SCAN": {"space_group": "Fm-3m (225)", "unstrained_cell_to_which_the_indices_refer": {"a_ang": 3.576, "b_ang": 3.576, "c_ang": 3.576, "alpha": 90.0, "beta": 90.0, "gamma": 90.0}, "bulk_modulus_at_fixed_shape_and_sites_GPa": 162, "stress_xx_yy_zz_GPa_tension_positive": [-7.2, -7.2, 0.0], "atoms": [{"element": "Cu", "neighbours_ang": "6 Cu at 2.478, 6 Cu at 2.536", "bader_charge_e": 0.0}]}, "run_times": ["r²SCAN relaxation of the perfect crystal, in the DFT code (1 atoms): 12 s on 8 vCPUs (AMD EPYC).", "a search of paths of slip on the learned potential PET-MAD (6 atoms): 24 s on 16 vCPUs (AMD EPYC).", "r²SCAN single points of the perfect crystal, in the DFT code (11 atoms): 188 s on 8 vCPUs (AMD EPYC).", "r²SCAN relaxations and single points along a slip, in the DFT code, 2 runs (11 atoms): 107 to 1,002 s each on 16 vCPUs (AMD EPYC).", "r²SCAN relaxations and single points along a slip, in the DFT code, in which at least one calculation stopped for want of memory (11 atoms): 239 s on 16 vCPUs (AMD EPYC).", "PBEsol search for the perfect crystal's volume, in the DFT code (1 atoms): 4 s on 8 vCPUs (AMD EPYC).", "PBEsol single points on r²SCAN's structures, in the DFT code (11 atoms): 92 s on 16 vCPUs (AMD EPYC).", "RPBE search for the perfect crystal's volume, in the DFT code (1 atoms): 6 s on 8 vCPUs (AMD EPYC).", "RPBE single points on r²SCAN's structures, in the DFT code (11 atoms): 94 s on 16 vCPUs (AMD EPYC).", "LDA search for the perfect crystal's volume, in the DFT code (1 atoms): 4 s on 8 vCPUs (AMD EPYC).", "LDA single points on r²SCAN's structures, in the DFT code (11 atoms): 87 s on 16 vCPUs (AMD EPYC)."]}